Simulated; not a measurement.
{"reaction": "SiCl4 + SiCl2 → Si2Cl6", "what": "Insertion in the gas: SiCl2 inserts into the Si–Cl bond.", "about": "One reaction of two uncharged molecules in the gas. The first is a precursor for atomic layer or chemical vapour deposition, a fragment of one or the product of its earlier exchanges, and the other a co-reactant, etchant, by-product or radical that it may meet. Such reactions run where doses overlap, and are only analogues of those on a surface. The reaction was listed by rule, so the same pair may react faster in another way, and its molecules may never have been made. Each is taken as a monomer, though some, such as BH3 and many of Al's, dimerise. Formulas show which atoms are joined, and no multiple bonds.", "method": {"program": "PySCF 2.15.1, in Gaussian basis sets with density fitting. Elements beyond Kr have scalar-relativistic core potentials, and lighter ones no relativity.", "search": "The learned potential OrbMol-v2 searched each molecule's shapes, conformers and spins. It sought the path from random guesses with the bonds half made, and by drawing the free molecules together, and followed each saddle down on both sides. Isomers of one complex are taken to interconvert freely.", "structures": "The lowest few forms of each molecule and the lowest path's saddles were relaxed in ωB97X-D3(BJ), in def2-TZVP with def2-SVP on C and H. So were that path's intermediates, and the reactants' complex and the deepest one where the potential binds them by over 34 kJ/mol, in one whole spin. That functional also gave the harmonic vibrations (by finite differences), the dipoles, the Mayer bond orders and the Hirshfeld charges, whose free atoms are spherical, spin-restricted Hartree–Fock ones.", "energies": "Single points on those structures in def2-TZVPD, with no counterpoise correction. ωB97M-V is the main method, and each molecule has the spin that is lowest in it. Open shells are unrestricted, and so is a singlet saddle, pair's complex or molecule with a partly filled d shell, where ωB97X-D3(BJ) finds that lower. Those states were tested for stability only in that functional, from which the others start. The d⁰ molecules of Cr, Ru and Os were tested too, unless a doubt says otherwise, but are taken as open shells only where all four functionals prefer that by 8 kJ/mol or more, since exact exchange favours it. Other singlet molecules are restricted and untested. r²SCAN has no exact exchange, and usually puts barriers too low. Spin–orbit coupling is left out, but for the levels of free O, OH and halogen atoms, which are from separate first-order PBE0 runs in our DFT code.", "CCSD(T)": "On restricted Hartree–Fock orbitals with a frozen core, in def2-TZVPP, plus MP2's change on going to def2-QZVPP. It isn't extrapolated to a complete basis. Transition metals' outer s and p shells, and the d shells of Ga to Br and In to I, are correlated in these valence bases with no counterpoise correction, which overbinds their saddles and complexes (by up to 26 kJ/mol, or 39%, in a few tests in MP2).", "thermal_terms": "Ideal gases at 1 bar, of rigid rotors with unscaled harmonic vibrations, each in one conformer. The entropy of modes under about 100 cm⁻¹ is damped by Grimme's formula. All the methods share these terms.", "rates": "Transition-state theory from the free reactants over each saddle, with Eckart's tunnelling. That is in series with their meeting, as hard spheres 5 Å across, and with the products' parting, by detailed balance with such a meeting (or for a single product, with its falling apart at kT/h). They're forward rates, in the limit of high pressure, with any complex in a steady state. An error of 10 kJ/mol changes one eightfold at 300 °C. The shared entropies' error can be tenfold too, and isn't in the spread."}, "known_errors": ["Against measurements on small molecules, ωB97M-V missed three of our five marks. Its reaction enthalpies are off by 7 kJ/mol on average (8%) in 27 cases with no transition metal, which passed, and by 20 (24%) in 14 with one, which missed. Its 16 rates of abstraction are off threefold on average, which passed. Its 12 other rates are off twentyfold, and their changes between like cases by 106%, which missed. The worst are its only two of transition metals: Ti(NMe2)4 with NH3 is ten million times too slow, for no known reason, and Fe(CO)4 with H2, which changes spin, 20,000 times too fast. Its 20 activation energies are off by 7 kJ/mol (42%), which missed. In that order CCSD(T), which lacks that Ti case, is off by 6%, 16%, elevenfold, eightfold and 21%. Four more cases have no calculated rate. Nearly all the rates are of silanes and germanes, and none is of Mo, W, Ru, Rh or Ir, nor of an exchange between centres, a silylation, an addition to an oxo or a transfer of O.", "In 47 random cases with a rate, most of them small, a separate search from other random starts gave one over ten times higher in 1 (2%), by 300,000 times, and over ten times lower in 2.", "DFT refines only the potential's lowest saddle for a stage, unless that fails. "], "molecules": {"SiCl4": {"spin": "singlet", "reacting_bonds": ["Si–Cl 2.02 Å, order 1.25"], "charges_e": ["Si +0.34"], "dipole_D": 0.01, "symmetry_number": 12}, "SiCl2": {"spin": "singlet", "dipole_D": 0.89, "symmetry_number": 2}, "Si2Cl6": {"spin": "singlet", "reacting_bonds": ["Si–Si 2.31 Å, order 0.90", "Si–Cl 2.03 Å, order 1.23"], "charges_e": ["Si +0.24", "Si +0.24"], "dipole_D": 0.0, "symmetry_number": 6}}, "the_parted_bond_in_the_product": "Si–Cl 3.54 Å, order 0.03", "reaction_enthalpy_at_298_K_kJ_mol": {"ωB97M-V": -129.5, "PW6B95-D3(BJ)": -140.8, "PBE0-D3(BJ)": -158.4, "r²SCAN-D4": -156.9, "CCSD(T)": -140.4, "range": "28.9 kJ/mol, 20% of their mean size", "signs": "agree"}, "of_which_zero_point_kJ_mol": 5.7, "reaction_entropy_at_298_K_J_mol_K": -168.0, "ωB97M-V_reaction_free_energy_at_1_bar_kJ_mol": {"100 °C": -65.7, "200 °C": -47.4, "300 °C": -29.1, "400 °C": -10.9}, "paths": [{"whole_spin": "singlet", "tries": 192, "path": "The lowest found. A lower one may exist.", "stages": [{"saddle_between": "the reactants' complex and the product, by descents in DFT", "imaginary_mode_cm-1": "173i", "enthalpy_over_the_free_reactants_at_298_K_kJ_mol": {"ωB97M-V": 57.1, "PW6B95-D3(BJ)": 42.8, "PBE0-D3(BJ)": 32.4, "r²SCAN-D4": 34.8, "CCSD(T)": 60.9, "range": "28.5 kJ/mol, 62% of their mean size", "signs": "agree"}, "of_which_zero_point_kJ_mol": 2.1, "entropy_at_298_K_J_mol_K": -162.2, "parting": ["Si–Cl 2.16 Å, order 0.88"], "forming": ["Si–Si 2.53 Å, order 0.59", "Si–Cl 2.49 Å, order 0.47"], "charge_on_the_first_reactants_atoms_e": -0.04, "structure_Å": "Cl 0.00 0.00 0.00; Si 1.01 -1.71 0.86; Cl 2.02 -1.39 2.60; Cl 2.57 -1.69 -0.49; Cl 0.21 -3.54 0.47; Cl -1.33 0.66 3.17; Si -1.15 -0.98 1.97; Cl -3.01 -1.32 1.20"}]}], "rates": {"°C": [100, 200, 300, 400], "log10_rate_constant_cm3_per_molecule_and_s": {"ωB97M-V": [-23.0, -21.2, -20.1, -19.2], "PW6B95-D3(BJ)": [-21.0, -19.6, -18.8, -18.1], "PBE0-D3(BJ)": [-19.5, -18.5, -17.8, -17.3], "r²SCAN-D4": [-19.9, -18.8, -18.0, -17.5], "CCSD(T)": [-23.5, -21.6, -20.4, -19.5], "range": [4.0, 3.1, 2.6, 2.2]}, "ωB97M-V_log10_chance_per_collision": [-13.4, -11.7, -10.6, -9.8], "ωB97M-V_limited_at_300_°C_by": "a saddle", "ωB97M-V_tunnelling_factor_at_the_highest_saddle": [1.0, 1.0, 1.0, 1.0]}, "doubts": ["A single product has to lose its energy in collisions, so at a reactor's low pressure the rate can be far lower, or the product may fall apart in another way."], "run_times": ["search over shapes, conformers and spins, with the learned potential OrbMol-v2, 3 runs (3 to 8 atoms): 10 to 23 s each on 4 vCPUs (AMD EPYC, Intel Xeon).", "ωB97X-D3(BJ) relaxations and vibrations, and single points in four functionals, in PySCF, 2 runs (5 to 8 atoms): 105 to 576 s each on 8 vCPUs (AMD EPYC).", "ωB97X-D3(BJ) relaxations and vibrations, and single points in four functionals, in PySCF (3 atoms): 74 s on 4 vCPUs (AMD EPYC).", "search for a reaction's path, with the learned potential OrbMol-v2, 2 runs (8 atoms): 144 to 227 s each on 16 vCPUs (AMD EPYC).", "ωB97X-D3(BJ) saddle search and vibrations, and single points in four functionals, in PySCF (8 atoms): 2,051 s on 8 vCPUs (Intel Xeon).", "CCSD(T) in a triple-zeta basis, and MP2 in that and a quadruple-zeta one, in PySCF, 2 runs (8 atoms): 1,215 to 1,452 s each on 16 vCPUs (AMD EPYC).", "CCSD(T) in a triple-zeta basis, and MP2 in that and a quadruple-zeta one, in PySCF (5 atoms): 164 s on 8 vCPUs (AMD EPYC).", "CCSD(T) in a triple-zeta basis, and MP2 in that and a quadruple-zeta one, in PySCF (3 atoms): 32 s on 4 vCPUs (AMD EPYC)."]}